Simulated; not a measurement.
{"series": "Adsorption of CF2 on monoclinic HfO₂(-111), beyond DFT", "what_changes": "how the surface is ended", "about": "These values are gathered from the members' own records, and the series may have further members that aren't given here. A pair of members is compared in the methods that have both. The methods disagree on it if two put it in opposite orders, each by more than any stated margin, and it's otherwise too close to tell if one is within that margin. Signs are counted likewise. A percentage is null where the mean size is within the margin. Agreement between methods doesn't show that they're right.", "quantities": [{"quantity": "adsorption energy, in eV", "methods_and_checks": ["Plane-wave PAW DFT, with one adsorbate in a periodic slab's cell. A learned potential proposed the poses, r²SCAN+rVV10 relaxed the best, and the other functionals took its lowest structure, which they relaxed again on metals and left as it was elsewhere, so another form may be lower in them. Each value is for the lowest structure found in which the adsorbate stays whole, counted from the clean slab and the free adsorbate, and is negative for binding. A member that reacted in every start, or in effect in its lowest structure, is missing. Reactions weren't searched for and no barrier was calculated, so a member with no remark on a lower product may be only metastable too. Members can also differ in their cell, as each one's coverage shows, and unlike surfaces in their slab's thickness and in how fully they're ended. The methods beyond DFT are single points on r²SCAN+rVV10's structures. The RPA takes the whole slab and PBEsol's orbitals, and rSE adds renormalised single excitations. A CCSD(T)-corrected value is RPA+rSE's on the slab, or failing that r²SCAN+rVV10's, plus CCSD(T)'s difference from it on a capped cluster."], "members": [{"member": "bare monoclinic HfO₂(-111)", "note": "0.8 per nm²; C bonded to the surface's Hf at 2.23 Å; the search also met a lower product of a reaction, at -3.41 eV in r²SCAN+rVV10; in r²SCAN+rVV10 its class is unchecked against measurements; in RPA+rSE its class is unchecked against measurements", "RPA+rSE": -1.52, "RPA": -1.58, "r²SCAN+rVV10": -1.99, "rev-vdW-DF2": -1.75, "RPBE-D3": -1.48, "HSE06-D3": -2.03, "ωB97M-V": -1.8}, {"member": "fluorinated monoclinic HfO₂(-111), with 18.3 F per nm²", "note": "0.8 per nm²; C bonded to the surface's Hf at 2.49 Å; counted from a metastable form of the clean slab; in r²SCAN+rVV10 its class is unchecked against measurements; in RPA+rSE its class is unchecked against measurements", "RPA+rSE": -0.88, "RPA": -0.7, "r²SCAN+rVV10": -1.03, "rev-vdW-DF2": -0.79, "RPBE-D3": -0.49, "HSE06-D3": -0.88, "ωB97M-V": -0.91}, {"member": "hydroxylated monoclinic HfO₂(-111), with 2.3 terminal OH and 2.3 bridging OH per nm²", "note": "0.8 per nm²; C bonded to the surface's Hf at 2.35 Å, with 1 Hf–O bond of the slab opened; the search also met a lower product of a reaction, at -2.97 eV in r²SCAN+rVV10; in r²SCAN+rVV10 its class is unchecked against measurements; in RPA+rSE its class is unchecked against measurements", "RPA+rSE": -1.36, "RPA": -1.28, "r²SCAN+rVV10": -1.73, "rev-vdW-DF2": -1.45, "RPBE-D3": -1.11, "HSE06-D3": -1.63, "ωB97M-V": -1.55}], "agreement": {"margin": 0.05, "all methods": {"on_each_member's_sign": {"agree": 3, "disagree": 0}, "on_each_pair's_order": {"agree": 3, "disagree": 0}}, "RPA against RPA+rSE": {"on_each_member's_sign": {"agree": 3, "disagree": 0}, "on_each_pair's_order": {"agree": 3, "disagree": 0}, "mean_difference": 0.0667, "mean_absolute_difference_as_percent_of_the_mean_size": 8.5, "mean_absolute_difference_in_changes_between_members_as_percent_of_their_mean_size": 37.5}, "r²SCAN+rVV10 against RPA+rSE": {"on_each_member's_sign": {"agree": 3, "disagree": 0}, "on_each_pair's_order": {"agree": 3, "disagree": 0}, "mean_difference": -0.33, "mean_absolute_difference_as_percent_of_the_mean_size": 26.3, "mean_absolute_difference_in_changes_between_members_as_percent_of_their_mean_size": 50.0}, "rev-vdW-DF2 against RPA+rSE": {"on_each_member's_sign": {"agree": 3, "disagree": 0}, "on_each_pair's_order": {"agree": 3, "disagree": 0}, "mean_difference": -0.0767, "mean_absolute_difference_as_percent_of_the_mean_size": 10.9, "mean_absolute_difference_in_changes_between_members_as_percent_of_their_mean_size": 50.0}, "RPBE-D3 against RPA+rSE": {"on_each_member's_sign": {"agree": 3, "disagree": 0}, "on_each_pair's_order": {"agree": 3, "disagree": 0}, "mean_difference": 0.227, "mean_absolute_difference_as_percent_of_the_mean_size": 18.1, "mean_absolute_difference_in_changes_between_members_as_percent_of_their_mean_size": 54.7}, "HSE06-D3 against RPA+rSE": {"on_each_member's_sign": {"agree": 3, "disagree": 0}, "on_each_pair's_order": {"agree": 3, "disagree": 0}, "mean_difference": -0.26, "mean_absolute_difference_as_percent_of_the_mean_size": 20.7, "mean_absolute_difference_in_changes_between_members_as_percent_of_their_mean_size": 79.7}, "ωB97M-V against RPA+rSE": {"on_each_member's_sign": {"agree": 3, "disagree": 0}, "on_each_pair's_order": {"agree": 3, "disagree": 0}, "mean_difference": -0.167, "mean_absolute_difference_as_percent_of_the_mean_size": 13.3, "mean_absolute_difference_in_changes_between_members_as_percent_of_their_mean_size": 39.1}}}]}